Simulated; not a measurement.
{"material": "amorphous Ge₃₇S₆₃", "family": "chalcogenide glasses", "design": {"Ge": 37, "As": 0, "Sb": 0, "Si": 0, "Ga": 0, "chalcogens": {"S": 100}}, "nominal_atomic_percent": {"Ge": 37, "S": 63.0}, "method": "One small cell of this glass, which a learned potential quenched from the melt. r²SCAN-D3 in the DFT code relaxed the atoms without spin, in a cell whose volume the potential had set, and HSE06 was run on the result. A gap lies between a cell's highest filled and lowest empty levels at Γ. The gap without tail states leaves about four orbitals per hundred atoms out of each band. The formation energy is from the elements' crystals, with no correction. The quench is many orders of magnitude faster than any real melt's, and the glass has no hydrogen or pores, so a deposited film may be denser or lighter. This composition may crystallise or unmix when it is really melted. In tests r²SCAN-D3 lowered the potential's resting cells by 20 to 75 meV/atom, so the potential's structures are approximate.", "check_against_measurements": "None of these values has been checked against measurements.", "atoms_in_the_cell": {"Ge": 30, "S": 51}, "shows_crystalline_order": false, "formation_energy_ev_per_atom": -0.263, "r2scan_gap_ev": 1.137, "r2scan_gap_without_tail_states_ev": 1.988, "hse06_gap_ev": 1.667, "hse06_gap_without_tail_states_ev": 2.579, "relaxation": {"converged": true, "steps": 13, "energy_change_ev": -1.976, "largest_force_left_ev_per_angstrom": 0.04}, "structure_from_the_learned_potential": {"cubic_cell_side_angstrom": 13.08, "positions_angstrom": {"Ge": [[6.55, 6.562, 11.337], [8.77, 5.588, 6.174], [5.907, 11.013, 2.686], [7.81, 0.056, 0.718], [2.987, 12.91, 2.822], [3.805, 5.743, 5.164], [11.095, 3.439, 4.959], [2.417, 0.731, 5.594], [3.732, 4.346, 10.496], [0.751, 7.147, 6.106], [2.49, 4.238, 6.825], [1.992, 5.861, 0.085], [4.663, 6.225, 1.313], [8.95, 4.552, 9.633], [10.466, 11.583, 12.457], [7.562, 9.665, 12.798], [12.121, 4.399, 1.055], [7.843, 12.172, 10.285], [1.935, 1.237, 8.928], [6.442, 2.201, 10.786], [9.122, 11.703, 7.176], [10.589, 8.419, 6.788], [0.615, 11.664, 10.71], [4.068, 8.717, 4.333], [0.114, 9.544, 8.548], [8.129, 1.572, 6.392], [7.829, 3.855, 3.61], [10.104, 2.557, 12.681], [12.339, 0.321, 7.036], [13.057, 1.269, 1.571]], "S": [[10.111, 4.648, 7.679], [13.06, 6.403, 0.871], [9.825, 13.019, 10.874], [12.949, 1.9, 8.661], [2.332, 1.356, 1.379], [6.652, 0.058, 2.589], [11.753, 7.243, 5.296], [4.279, 0.81, 4.402], [12.689, 11.58, 12.711], [9.695, 5.31, 4.093], [5.744, 10.292, 4.757], [6.994, 3.614, 9.143], [8.309, 10.484, 8.893], [6.082, 8.729, 11.474], [6.695, 11.759, 12.321], [1.699, 5.061, 11.091], [11.496, 8.115, 8.813], [3.484, 2.974, 8.57], [10.437, 3.229, 10.495], [3.177, 4.539, 1.435], [10.022, 0.66, 7.695], [9.956, 4.627, 0.691], [3.85, 11.105, 1.768], [12.278, 11.612, 8.897], [6.902, 4.477, 5.744], [2.097, 0.257, 10.93], [6.275, 0.41, 9.438], [4.886, 6.142, 9.88], [2.653, 12.724, 7.517], [12.641, 3.338, 2.95], [1.512, 9.654, 10.276], [3.333, 7.657, 0.239], [1.288, 12.436, 4.216], [10.605, 10.521, 5.98], [7.591, 2.118, 12.806], [8.451, 7.715, 6.757], [7.5, 12.453, 5.895], [4.555, 2.783, 11.824], [9.698, 9.501, 12.146], [7.309, 9.427, 1.892], [4.35, 7.567, 6.358], [1.384, 2.721, 5.557], [5.378, 6.809, 3.331], [0.963, 5.65, 7.764], [6.545, 5.6, 0.267], [9.305, 1.993, 4.271], [1.266, 9.288, 6.661], [8.682, 6.541, 10.588], [9.816, 12.428, 1.335], [12.911, 2.781, 12.808], [1.736, 6.391, 4.264]]}}, "structure_relaxed_by_dft": {"cubic_cell_side_angstrom": 13.08, "positions_angstrom": {"Ge": [[6.413, 6.564, 11.23], [8.626, 5.73, 6.026], [5.827, 11.03, 2.74], [7.706, 0.06, 0.656], [2.903, 12.872, 2.801], [4.537, 5.56, 4.885], [11.334, 3.87, 4.894], [2.276, 0.694, 5.527], [3.644, 4.178, 10.488], [0.612, 7.024, 6.264], [2.289, 4.467, 6.41], [1.934, 5.825, 13.06], [4.57, 6.309, 1.19], [9.051, 4.641, 9.638], [10.401, 11.633, 12.454], [7.544, 9.661, 12.767], [12.137, 4.432, 1.124], [7.825, 12.217, 10.187], [2.079, 1.026, 9.119], [6.41, 2.208, 10.918], [9.061, 11.888, 7.107], [10.485, 8.476, 6.71], [0.624, 11.456, 10.819], [3.977, 8.682, 4.518], [0.026, 9.28, 8.75], [8.473, 1.883, 6.42], [8.152, 3.781, 3.385], [10.44, 2.507, 12.516], [12.519, 0.32, 7.318], [12.974, 1.363, 1.865]], "S": [[9.97, 4.786, 7.564], [12.958, 6.424, 0.555], [9.764, 13.057, 10.854], [13.058, 1.633, 9.178], [2.134, 1.136, 1.264], [6.543, 0.121, 2.496], [11.785, 7.535, 5.19], [4.135, 0.938, 4.311], [12.583, 11.961, 12.712], [9.662, 5.546, 4.008], [5.808, 10.248, 4.745], [7.191, 3.472, 9.27], [8.116, 10.586, 8.754], [6.05, 8.788, 11.376], [6.7, 11.725, 12.2], [1.629, 4.886, 11.048], [11.261, 8.051, 8.778], [3.517, 2.743, 8.745], [10.805, 3.708, 10.505], [3.136, 4.598, 1.41], [10.128, 0.67, 7.827], [9.965, 4.367, 0.923], [3.851, 11.12, 1.716], [12.368, 11.424, 9.022], [6.884, 4.479, 5.531], [2.457, 12.738, 10.885], [6.177, 0.436, 9.534], [4.784, 6.006, 9.8], [2.676, 12.721, 7.469], [12.934, 3.666, 3.038], [1.063, 9.258, 10.737], [3.254, 7.626, 13.042], [1.296, 12.225, 4.225], [10.611, 10.632, 6.089], [7.614, 2.108, 12.835], [8.336, 7.889, 6.509], [7.549, 12.818, 5.878], [4.609, 2.899, 12.024], [9.69, 9.537, 12.103], [7.304, 9.522, 1.859], [4.83, 7.357, 6.25], [0.986, 2.453, 5.784], [5.36, 7.062, 3.1], [0.568, 5.417, 7.741], [6.526, 5.727, 0.188], [9.72, 2.158, 4.303], [1.393, 9.009, 7.055], [8.49, 6.653, 10.426], [9.689, 12.449, 1.321], [12.917, 2.754, 12.929], [1.767, 6.117, 4.624]]}}, "run_times": ["a learned potential's quench at 0.5 K/ps in LAMMPS, 4 melts to a run, 4 runs (400 atoms): 6,457 to 7,857 s each on 4 vCPUs (AMD EPYC, Intel Xeon).", "a learned potential's quench of 6 small cells in LAMMPS (81 atoms): 324 s on 4 vCPUs (AMD EPYC).", "r²SCAN-D3 relaxation, 6 runs (81 atoms): 57 to 189 s each on 16 vCPUs (AMD EPYC).", "r²SCAN-D3 single point, 6 runs (81 atoms): 6 to 14 s each on 16 vCPUs (AMD EPYC, Intel Xeon).", "HSE06 single point, 6 runs (81 atoms): 22 to 55 s each on 16 vCPUs (AMD EPYC, Intel Xeon)."]}